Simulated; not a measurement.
{"subject": "Diffusion of Cu in place of Si, with one Si vacancy, along the (110) twin boundary of NiSi (MnP type)", "series": ["Vacancies, alone or with a guest, diffusing along the (110) twin boundary of NiSi (MnP type), in which the moving element changes", "Diffusion of Cu in place of Si, with one Si vacancy, along grain boundaries of NiSi (MnP type), in which the boundary changes"], "method": "Plane-wave PAW r²SCAN, at a cutoff of 480 eV, with no spin–orbit coupling, zero-point energy, tunnelling or entropy. The periodic cell has 144 sites and one defect, 8.3 Å from its images. Its size is fixed, as are the atoms at its second boundary, 12.5 Å away. The perfect crystal's cell has 96 sites, and meshes that are about as dense. A learned potential proposed the defect's forms and the hops between them, some of several atoms at once, within about 4.5 Å of the boundary. An optimiser of ours then relaxed on r²SCAN's forces the forms that might be lowest, and the forms and saddles of the lowest routes, aiming at 0.03 eV/Å, on 6 k-points and with a Gaussian smearing of 0.25 eV. Those runs had no spin. It passed by those of the host's hops that the potential, corrected by the case's DFT results, put about 0.3 eV or more under their route's top. Hops in which atoms pass from site to site in a ring round the cell, or that take an antisite about half its width from the rest of the defect, were left out. Each relaxed hop was traced from end to end, in steps that move no atom by more than about 1 Å, so a short one may have no points but its ends and its top. No frequencies were calculated. Each energy is a single point on 36 k-points, with a search for lower electronic states, extrapolated from a smearing of 0.15 eV. There the program solves a few k-points and interpolates to the rest, and the search's trials take a coarser mesh. The other methods are such single points on r²SCAN's deciding structures, on 36 k-points, scaled to their own volume of NiSi: PBEsol (360 eV, lengths × 0.9978) and RPBE (360 eV, lengths × 1.0162). Lengths, charges and moments are r²SCAN's. A route is a chain of hops that carries Cu on without end, at least partly along the named direction, and its migration barrier is its highest point over that defect's lowest form. A guest and its vacancy or extra atom travel together, within about half the cell's width, so routes on which they part are left out. Of the host's atoms only Si was sent from site to site, so forms and routes with antisites weren't sought, though any that turned up count. They could raise or lower the barrier. Each migration barrier counts from the lowest state in its own cell, so where the boundary binds the mover it can have a higher one than the crystal and still carry more.", "known_errors": "In random cases without a gap, a second search, twice as hard and on another potential, changed the easiest direction's value by 0.03 eV on average (2% of the mean value), and by over 0.1 eV in 4 of 32, and the other direction's by 0.02 eV on average (1% of the mean value), and by over 0.1 eV in 3 of 32. In tests, mostly of metals' grain boundaries, a new search in a cell of about twice the area changed the easiest direction's value by 0.15 eV on average (8% of the mean value), and by over 0.1 eV in 7 of 12, and the other direction's by 0.13 eV on average (6% of the mean value), and by over 0.1 eV in 3 of 11. One ordered boundary or interface at 0 K isn't a real one, which is more disordered and has many routes. ", "lab_check": "Too few measurements could be compared to pass or fail our migration barriers in conducting compounds. The mean error of r²SCAN was 1.56 eV for 3 loosely measured activation energies of guests in films of TiN (205% of their size, with all of ours too high). Such measurements disagree widely, and a film may have open gaps between its grains.", "clean_boundary": {"method": "r²SCAN", "crystal": "MnP type", "disorientation_deg": 66.63, "energy_J_m2": 0.647, "excess_volume_A": -0.05, "work_of_separation_J_m2": 3.24, "roomiest_hole_radius_A": 1.94, "roomiest_hole_radius_in_the_bulk_A": 1.93, "repeat_in_coincidence_cells": 1, "found_by": "A search of 999 trials on interatomic potentials, ranked by the learned PET-MAD, varied the grains' slide, the boundary's number of atoms and its repeat, at the crystal's composition. r²SCAN relaxed the lowest candidates, and this is the lowest of those that ended soundly, or the simplest that ties with it."}, "doubts": ["Some of these results are doubtful; see the notes after them."], "in_the_perfect_crystal": [{"defect": "Cu in place of Si, with one Si vacancy", "searched": {"PET-MAD": {"starts": 53, "forms": 25, "paths": 172}, "r²SCAN": {"forms": 18, "paths": 4, "further_tops_looked_at": 3}}, "forms": [{"form": "A", "Cu": {"neighbours_A": {"Ni": [2.41, 2.42, 2.42, 2.47, 2.48, 2.49], "Si": [2.54, 2.55]}, "next_atom_beyond_those_A": 3.04, "Voronoi_volume_A3": 13.1, "from_the_nearest_Si_site_A": 0.1, "Bader_charge_e": 0.06}, "emptiest_Si_site_before_it_was_emptied": {"neighbours_A": {"Ni": [2.26, 2.31, 2.31, 2.36, 2.39, 2.39], "Si": [2.65, 2.65]}, "next_atom_beyond_those_A": 3.16, "Voronoi_volume_A3": 12.3}, "nearest_atom_to_that_site_now_A": 2.25, "Cu_to_that_A": 5.17, "over_the_lowest_form_eV": {"r²SCAN": 0.0}}, {"form": "B", "Cu": {"neighbours_A": {"Ni": [2.4, 2.42, 2.42, 2.47, 2.48, 2.48], "Si": [2.52, 2.53]}, "next_atom_beyond_those_A": 3.02, "Voronoi_volume_A3": 13.0, "from_the_nearest_Si_site_A": 0.09, "Bader_charge_e": 0.05}, "emptiest_Si_site_before_it_was_emptied": {"neighbours_A": {"Ni": [2.26, 2.31, 2.31, 2.36, 2.39, 2.39], "Si": [2.65, 2.65]}, "next_atom_beyond_those_A": 3.16, "Voronoi_volume_A3": 12.3}, "nearest_atom_to_that_site_now_A": 2.25, "Cu_to_that_A": 5.68, "over_the_lowest_form_eV": {"r²SCAN": 0.03}}, {"form": "C", "Cu": {"neighbours_A": {"Ni": [2.41, 2.42, 2.42, 2.48, 2.48, 2.48], "Si": [2.53, 2.53]}, "next_atom_beyond_those_A": 3.0, "Voronoi_volume_A3": 13.0, "from_the_nearest_Si_site_A": 0.08, "Bader_charge_e": 0.05}, "emptiest_Si_site_before_it_was_emptied": {"neighbours_A": {"Ni": [2.26, 2.31, 2.31, 2.36, 2.39, 2.39], "Si": [2.65, 2.65]}, "next_atom_beyond_those_A": 3.16, "Voronoi_volume_A3": 12.3}, "nearest_atom_to_that_site_now_A": 2.27, "Cu_to_that_A": 5.5, "over_the_lowest_form_eV": {"r²SCAN": 0.05}}, {"form": "D", "Cu": {"neighbours_A": {"Ni": [2.39, 2.42, 2.43, 2.46, 2.47, 2.49], "Si": [2.52, 2.53]}, "next_atom_beyond_those_A": 3.04, "Voronoi_volume_A3": 13.1, "from_the_nearest_Si_site_A": 0.06, "Bader_charge_e": 0.04}, "emptiest_Si_site_before_it_was_emptied": {"neighbours_A": {"Ni": [2.26, 2.31, 2.31, 2.36, 2.39, 2.39], "Si": [2.65, 2.65]}, "next_atom_beyond_those_A": 3.16, "Voronoi_volume_A3": 12.3}, "nearest_atom_to_that_site_now_A": 2.27, "Cu_to_that_A": 3.37, "over_the_lowest_form_eV": {"r²SCAN": 0.18}}, {"form": "E", "Cu": {"neighbours_A": {"Ni": [2.37, 2.43, 2.43, 2.45, 2.47, 2.56], "Si": [2.47]}, "next_atom_beyond_those_A": 2.91, "Voronoi_volume_A3": 14.1, "from_the_nearest_Si_site_A": 0.15, "Bader_charge_e": 0.07}, "emptiest_Si_site_before_it_was_emptied": {"neighbours_A": {"Ni": [2.26, 2.31, 2.31, 2.36, 2.39, 2.39], "Si": [2.65, 2.65]}, "next_atom_beyond_those_A": 3.16, "Voronoi_volume_A3": 12.3}, "nearest_atom_to_that_site_now_A": 2.27, "Cu_to_that_A": 2.53, "over_the_lowest_form_eV": {"r²SCAN": 0.32}}], "main_hops": [{"hop": 1, "between_forms": ["E", "E"], "atoms_that_move_A": [["Cu", 2.42]], "Cu_at_the_top": {"neighbours_A": {"Ni": [2.26, 2.26]}, "next_atom_beyond_those_A": 2.54, "Voronoi_volume_A3": 15.1, "Bader_charge_e": 0.12}, "top_over_its_two_ends_eV": {"r²SCAN": [0.33, 0.33]}, "top_over_the_lowest_form_eV": {"r²SCAN": 0.65}}, {"hop": 2, "between_forms": ["D", "E"], "atoms_that_move_A": [["Si", 3.01]], "Si_at_the_top": {"neighbours_A": {"Ni": [2.15, 2.22, 2.41], "Cu": [2.28], "Si": [2.38]}, "next_atom_beyond_those_A": 2.76, "Voronoi_volume_A3": 13.9, "Bader_charge_e": 0.57}, "top_over_its_two_ends_eV": {"r²SCAN": [0.93, 0.79]}, "top_over_the_lowest_form_eV": {"r²SCAN": 1.11}}, {"hop": 3, "between_forms": ["one that isn't listed", "D"], "atoms_that_move_A": [["Si", 2.43]], "Si_at_the_top": {"neighbours_A": {"Ni": [2.13, 2.14]}, "next_atom_beyond_those_A": 2.45, "Voronoi_volume_A3": 14.3, "Bader_charge_e": 0.67}, "top_over_the_lowest_form_eV": {"r²SCAN": 1.12}}], "lowest_route_in_any_direction": {"hops_in_a_repeat": 10, "repeat_A": 3.35, "highest_hop": 3, "migration_barrier_eV": {"r²SCAN": 1.12, "PBEsol": 1.14, "RPBE": 1.03}}}], "at_the_boundary": [{"defect": "Cu in place of Si, with one Si vacancy", "searched": {"PET-MAD": {"starts": 146, "forms": 141, "paths": 943}, "r²SCAN": {"forms": 8, "paths": 4, "further_tops_looked_at": 8}}, "forms": [{"form": "A", "Cu": {"height_A": 0.33, "neighbours_A": {"Si": [2.33, 2.48, 2.5], "Ni": [2.43, 2.44, 2.47, 2.47, 2.58, 2.62, 2.64]}, "next_atom_beyond_those_A": 3.21, "Voronoi_volume_A3": 12.1, "from_the_nearest_Si_site_A": 0.09, "Bader_charge_e": -0.0}, "emptiest_Si_site_before_it_was_emptied": {"height_A": 0.97, "neighbours_A": {"Ni": [2.28, 2.29, 2.29, 2.31, 2.33], "Si": [2.5, 2.54, 2.6]}, "next_atom_beyond_those_A": 3.17, "Voronoi_volume_A3": 12.1}, "nearest_atom_to_that_site_now_A": 2.14, "Cu_to_that_A": 3.85, "over_the_lowest_form_eV": {"r²SCAN": 0.0}}, {"form": "B", "Cu": {"height_A": 0.29, "neighbours_A": {"Si": [2.39, 2.45, 2.47], "Ni": [2.44, 2.44, 2.46, 2.48, 2.58, 2.61, 2.62]}, "next_atom_beyond_those_A": 3.21, "Voronoi_volume_A3": 12.1, "from_the_nearest_Si_site_A": 0.12, "Bader_charge_e": -0.01}, "emptiest_Si_site_before_it_was_emptied": {"height_A": 0.97, "neighbours_A": {"Ni": [2.28, 2.29, 2.29, 2.31, 2.33], "Si": [2.5, 2.54, 2.6]}, "next_atom_beyond_those_A": 3.17, "Voronoi_volume_A3": 12.1}, "nearest_atom_to_that_site_now_A": 2.17, "Cu_to_that_A": 3.82, "over_the_lowest_form_eV": {"r²SCAN": 0.05}}, {"form": "C", "Cu": {"height_A": 0.07, "neighbours_A": {"Si": [2.29, 2.31, 2.36, 2.41], "Ni": [2.36, 2.56, 2.63, 2.78]}, "next_atom_beyond_those_A": 2.9, "Voronoi_volume_A3": 13.1, "from_the_nearest_Si_site_A": 2.12, "Bader_charge_e": -0.23}, "antisites": ["Cu on Ni, 2.3 Å from the empty site"], "atoms_between_sites": ["Ni"], "element_of_the_empty_site": "Si", "emptiest_Si_site_before_it_was_emptied": {"height_A": 0.97, "neighbours_A": {"Ni": [2.28, 2.29, 2.29, 2.31, 2.33], "Si": [2.5, 2.54, 2.6]}, "next_atom_beyond_those_A": 3.17, "Voronoi_volume_A3": 12.1}, "nearest_atom_to_that_site_now_A": 1.23, "Cu_to_that_A": 2.45, "host_atoms_well_off_their_sites": 1, "over_the_lowest_form_eV": {"r²SCAN": 0.57}}, {"form": "D", "Cu": {"height_A": 0.29, "neighbours_A": {"Si": [2.34, 2.39, 2.55], "Ni": [2.39, 2.53, 2.54, 2.58, 2.63, 2.66]}, "next_atom_beyond_those_A": 2.96, "Voronoi_volume_A3": 12.6, "from_the_nearest_Si_site_A": 0.29, "Bader_charge_e": -0.06}, "emptiest_Si_site_before_it_was_emptied": {"height_A": 0.97, "neighbours_A": {"Ni": [2.28, 2.29, 2.29, 2.31, 2.33], "Si": [2.5, 2.54, 2.6]}, "next_atom_beyond_those_A": 3.17, "Voronoi_volume_A3": 12.1}, "nearest_atom_to_that_site_now_A": 1.07, "Cu_to_that_A": 3.63, "host_atoms_well_off_their_sites": 1, "over_the_lowest_form_eV": {"r²SCAN": 0.6}}, {"form": "E", "Cu": {"height_A": 0.02, "neighbours_A": {"Si": [2.24, 2.29, 2.37, 2.44], "Ni": [2.31, 2.56, 2.63, 2.66, 2.7]}, "next_atom_beyond_those_A": 3.26, "Voronoi_volume_A3": 12.4, "from_the_nearest_Si_site_A": 2.21, "Bader_charge_e": -0.33}, "antisites": ["Cu on Ni, 2.3 Å from the empty site", "Ni on Si, 3.9 Å from the empty site"], "element_of_the_empty_site": "Si", "emptiest_Si_site_before_it_was_emptied": {"height_A": 0.41, "neighbours_A": {"Ni": [2.31, 2.33, 2.35, 2.35, 2.44, 2.64, 2.64], "Si": [2.5, 2.6, 2.66]}, "next_atom_beyond_those_A": 3.26, "Voronoi_volume_A3": 11.8}, "nearest_atom_to_that_site_now_A": 2.26, "Cu_to_that_A": 2.36, "host_atoms_well_off_their_sites": 1, "over_the_lowest_form_eV": {"r²SCAN": 1.32}}], "main_hops": [{"hop": 1, "between_forms": ["E", "D"], "atoms_that_move_A": [["Cu", 2.09], ["Ni", 1.09]], "Cu_at_the_top": {"height_A": 0.22, "neighbours_A": {"Si": [2.21, 2.25, 2.36, 2.71], "Ni": [2.33, 2.43, 2.54]}, "next_atom_beyond_those_A": 3.03, "Voronoi_volume_A3": 13.5, "Bader_charge_e": -0.27}, "top_over_its_two_ends_eV": {"r²SCAN": [0.25, 0.98]}, "top_over_the_lowest_form_eV": {"r²SCAN": 1.58}}, {"hop": 2, "between_forms": ["E", "C"], "atoms_that_move_A": [["Si", 2.5], ["Ni", 1.17]], "Si_at_the_top": {"height_A": 0.74, "neighbours_A": {"Ni": [2.15, 2.34], "Cu": [2.23]}, "next_atom_beyond_those_A": 2.59, "Voronoi_volume_A3": 13.8, "Bader_charge_e": 0.45}, "top_over_its_two_ends_eV": {"r²SCAN": [0.36, 1.12]}, "top_over_the_lowest_form_eV": {"r²SCAN": 1.68}}], "lowest_route_along_[001]": {"hops_in_a_repeat": 16, "repeat_A": {"[001]": 5.57, "[1-10]": 6.11}, "highest_hop": 2, "migration_barrier_eV": {"r²SCAN": 1.68, "PBEsol": 1.52, "RPBE": 1.52}}, "lowest_route_along_[1-10]": {"hops_in_a_repeat": 16, "repeat_A": {"[001]": 5.57, "[1-10]": 6.11}, "highest_hop": 2, "migration_barrier_eV": {"r²SCAN": 1.68, "PBEsol": 1.52, "RPBE": 1.52}}}], "result": {"in the perfect crystal": {"migration_barrier_eV": {"r²SCAN": 1.12, "PBEsol": 1.14, "RPBE": 1.03}}, "along [001]": {"migration_barrier_eV": {"r²SCAN": 1.68, "PBEsol": 1.52, "RPBE": 1.52}}, "along [1-10]": {"migration_barrier_eV": {"r²SCAN": 1.68, "PBEsol": 1.52, "RPBE": 1.52}}, "segregation_energy_eV_negative_if_bound": {"r²SCAN": -1.34, "PBEsol": -1.41, "RPBE": -1.2}, "easiest_top_over_the_lowest_state_in_the_perfect_crystal_eV": {"r²SCAN": 0.34, "PBEsol": 0.11, "RPBE": 0.32}, "easiest_direction_less_the_perfect_crystal_eV": {"r²SCAN": 0.57, "PBEsol": 0.38, "RPBE": 0.49}, "agreement": "The methods agree on the sign. In r²SCAN, PBEsol and RPBE the migration barrier is higher along the boundary. They span 0.19 eV, or 33% of the largest.", "with_the_segregation_energy_counted": {"about": "That difference plus the segregation energy is the change in the activation energy of the flux that this defect carries, while it's dilute and in equilibrium with the perfect crystal. A strongly bound one soon fills its sites, and then gains less. Another defect may carry more.", "easiest_direction_less_the_perfect_crystal_eV": {"r²SCAN": -0.77, "PBEsol": -1.04, "RPBE": -0.72}, "agreement": "The methods agree on the sign. In r²SCAN, PBEsol and RPBE that flux has a lower activation energy along the boundary. They span 0.32 eV, or 31% of the largest."}, "log10_rates": {"about": "The common logarithm of (kT/h) exp(−E/kT), per second, with that migration barrier as E. The prefactor is assumed, and entropies and correlation are left out, so it may be off by a few powers of ten. It's for a defect that is already there.", "at_100_C": {"easiest direction": {"r²SCAN": -9.8, "PBEsol": -7.6, "RPBE": -7.6, "spread": 2.2}, "perfect crystal": {"r²SCAN": -2.2, "PBEsol": -2.5, "RPBE": -1.0, "spread": 1.5}}, "at_400_C": {"easiest direction": {"r²SCAN": 0.6, "PBEsol": 1.8, "RPBE": 1.8, "spread": 1.2}, "perfect crystal": {"r²SCAN": 4.8, "PBEsol": 4.6, "RPBE": 5.4, "spread": 0.8}}}}, "structures": {"of": "Cu in place of Si, with one Si vacancy, at the boundary, relaxed in r²SCAN", "cell_A": [[5.5689, 6.1081, 0.0], [-5.5689, 6.1081, 0.0], [0.0, 0.0, 25.0817]], "boundary_at_z_A": 12.54, "symbols": "Ni Ni Ni Ni Ni Ni Ni Ni Ni Ni Ni Ni Si Si Si Si Si Si Si Si Si Si Si Si Ni Ni Ni Ni Ni Ni Ni Ni Ni Ni Ni Ni Ni Ni Ni Ni Ni Ni Ni Ni Ni Ni Ni Ni Ni Ni Ni Ni Ni Ni Ni Ni Ni Ni Ni Ni Ni Ni Ni Ni Ni Ni Ni Ni Ni Ni Ni Ni Ni Ni Ni Ni Ni Ni Ni Ni Ni Ni Ni Ni Si Si Si Si Si Si Si Si Si Si Si Si Si Si Si Si Si Si Si Si Si Si Si Si Si Si Si Si Si Si Si Si Si Si Si Si Si Si Si Si Si Si Si Si Si Si Si Si Si Si Si Si Si Si Si Si Si Si Cu", "lowest_form_A": [[5.26, 5.53, 0.01], [3.11, 4.83, 1.3], [0.39, 1.62, 1.34], [3.17, 4.68, 23.75], [0.33, 1.78, 23.78], [2.47, 2.48, 25.08], [5.26, 11.64, 0.01], [3.11, 10.94, 1.3], [0.39, 7.73, 1.34], [3.17, 10.78, 23.75], [0.33, 7.89, 23.78], [2.47, 8.59, 25.08], [4.61, 3.31, 0.41], [3.81, 0.9, 0.97], [0.95, 5.47, 1.93], [3.74, 2.42, 23.15], [1.02, 3.96, 24.11], [1.82, 0.26, 24.67], [4.61, 9.42, 0.41], [3.81, 7.01, 0.97], [0.95, 11.58, 1.93], [3.74, 8.52, 23.15], [1.02, 10.06, 24.11], [1.82, 6.37, 24.67], [5.22, 3.76, 2.74], [2.46, 0.79, 2.88], [0.34, 5.91, 4.18], [3.13, 2.93, 4.22], [5.23, 1.95, 5.57], [2.45, 5.07, 5.6], [0.33, 4.07, 6.96], [3.12, 1.08, 7.05], [5.21, 0.11, 8.37], [2.44, 3.23, 8.37], [0.34, 2.25, 9.74], [3.11, 5.39, 9.74], [2.38, 1.35, 11.22], [5.26, 4.24, 11.22], [3.19, 3.46, 12.58], [0.39, 0.59, 12.58], [2.52, 1.21, 13.83], [5.19, 4.44, 13.86], [0.34, 2.3, 15.23], [3.11, 5.29, 15.34], [5.24, 0.17, 16.67], [2.44, 3.15, 16.71], [0.35, 4.13, 18.05], [3.12, 1.01, 18.1], [5.24, 2.01, 19.48], [2.45, 5.0, 19.52], [0.34, 5.99, 20.86], [3.13, 2.86, 20.9], [5.24, 3.84, 22.21], [2.44, 0.7, 22.34], [5.22, 9.87, 2.74], [2.46, 6.9, 2.87], [0.34, 12.03, 4.18], [3.13, 9.04, 4.21], [5.23, 8.05, 5.55], [2.44, 11.18, 5.6], [0.34, 10.18, 6.97], [3.12, 7.19, 7.03], [5.22, 6.2, 8.38], [2.46, 9.35, 8.4], [0.31, 8.29, 9.76], [3.13, 11.5, 9.81], [2.3, 7.61, 11.18], [5.31, 10.35, 11.26], [3.1, 9.73, 12.52], [0.38, 6.59, 12.49], [2.4, 7.43, 13.85], [5.24, 10.53, 13.83], [0.34, 8.43, 15.23], [3.14, 11.4, 15.36], [5.23, 6.27, 16.66], [2.45, 9.27, 16.71], [0.34, 10.24, 18.05], [3.13, 7.12, 18.1], [5.24, 8.12, 19.48], [2.45, 11.11, 19.52], [0.34, 12.1, 20.87], [3.13, 8.97, 20.9], [5.24, 9.95, 22.21], [2.44, 6.81, 22.34], [1.89, 3.08, 2.25], [4.67, 1.53, 3.29], [3.71, 5.16, 3.65], [0.94, 3.65, 4.66], [1.86, 1.22, 5.12], [4.65, 5.79, 6.1], [3.72, 3.35, 6.49], [0.92, 1.81, 7.49], [1.82, 5.48, 7.88], [4.67, 3.94, 8.97], [3.7, 1.54, 9.38], [0.93, 6.02, 10.3], [1.99, 3.63, 10.64], [1.03, 2.74, 12.88], [1.83, 5.14, 13.41], [4.67, 0.6, 14.39], [3.69, 2.98, 14.78], [0.91, 4.54, 15.77], [1.86, 0.91, 16.14], [4.64, 2.42, 17.17], [3.71, 4.86, 17.59], [0.92, 0.29, 18.58], [1.87, 2.73, 18.98], [4.65, 4.28, 19.97], [3.72, 0.6, 20.41], [0.93, 2.11, 21.43], [1.88, 4.58, 21.8], [4.68, 0.02, 22.83], [1.89, 9.19, 2.25], [4.67, 7.64, 3.28], [3.72, 11.27, 3.65], [0.94, 9.76, 4.67], [1.86, 7.33, 5.12], [4.64, 11.9, 6.11], [3.71, 9.46, 6.48], [0.91, 7.94, 7.52], [1.84, 11.6, 7.9], [4.67, 10.09, 8.94], [3.69, 7.62, 9.31], [0.84, 12.15, 10.36], [1.81, 9.8, 10.6], [4.48, 8.14, 11.64], [3.79, 11.96, 12.09], [0.81, 8.87, 12.74], [1.75, 11.26, 13.47], [4.59, 6.72, 14.38], [3.68, 9.12, 14.75], [0.91, 10.66, 15.78], [1.86, 7.03, 16.14], [4.64, 8.53, 17.16], [3.72, 10.97, 17.6], [0.93, 6.4, 18.58], [1.87, 8.84, 18.98], [4.65, 10.38, 19.97], [3.72, 6.71, 20.41], [0.93, 8.22, 21.43], [1.88, 10.69, 21.8], [4.68, 6.13, 22.83], [3.7, 5.85, 12.21]], "top_of_the_easiest_route_A": [[5.26, 5.53, 0.01], [3.11, 4.83, 1.3], [0.39, 1.62, 1.34], [3.17, 4.68, 23.75], [0.33, 1.78, 23.78], [2.47, 2.48, 25.08], [5.26, 11.64, 0.01], [3.11, 10.94, 1.3], [0.39, 7.73, 1.34], [3.17, 10.78, 23.75], [0.33, 7.89, 23.78], [2.47, 8.59, 25.08], [4.61, 3.31, 0.41], [3.81, 0.9, 0.97], [0.95, 5.47, 1.93], [3.74, 2.42, 23.15], [1.02, 3.96, 24.11], [1.82, 0.26, 24.67], [4.61, 9.42, 0.41], [3.81, 7.01, 0.97], [0.95, 11.58, 1.93], [3.74, 8.52, 23.15], [1.02, 10.06, 24.11], [1.82, 6.37, 24.67], [5.23, 3.76, 2.75], [2.46, 0.79, 2.88], [0.35, 5.91, 4.17], [3.13, 2.93, 4.22], [5.23, 1.95, 5.55], [2.46, 5.06, 5.6], [0.36, 4.06, 6.97], [3.13, 1.08, 7.06], [5.23, 0.1, 8.35], [2.45, 3.22, 8.43], [0.32, 2.21, 9.8], [3.08, 5.37, 9.88], [2.43, 1.33, 11.18], [5.23, 4.33, 11.22], [4.85, 1.74, 11.58], [0.27, 0.46, 12.51], [2.56, 1.25, 13.77], [5.18, 4.43, 13.88], [0.33, 2.4, 15.24], [3.09, 5.24, 15.22], [5.22, 0.18, 16.68], [2.43, 3.18, 16.72], [0.34, 4.14, 18.05], [3.11, 1.01, 18.08], [5.23, 2.02, 19.48], [2.44, 5.0, 19.51], [0.34, 5.99, 20.87], [3.13, 2.87, 20.9], [5.24, 3.85, 22.21], [2.44, 0.71, 22.34], [5.23, 9.86, 2.74], [2.46, 6.89, 2.87], [0.35, 12.02, 4.19], [3.14, 9.04, 4.21], [5.25, 8.04, 5.56], [2.45, 11.17, 5.61], [0.34, 10.17, 6.99], [3.14, 7.18, 7.03], [5.22, 6.22, 8.38], [2.48, 9.34, 8.37], [0.41, 8.38, 9.57], [3.15, 11.46, 9.81], [2.35, 7.5, 11.26], [5.29, 10.38, 11.28], [3.06, 9.7, 12.52], [0.66, 6.23, 12.68], [2.47, 7.37, 13.88], [4.99, 10.61, 13.96], [0.37, 8.44, 15.27], [3.08, 11.45, 15.4], [5.22, 6.31, 16.67], [2.42, 9.27, 16.74], [0.33, 10.25, 18.06], [3.12, 7.13, 18.11], [5.23, 8.13, 19.48], [2.44, 11.12, 19.53], [0.34, 12.1, 20.86], [3.12, 8.98, 20.91], [5.24, 9.95, 22.21], [2.44, 6.82, 22.34], [1.9, 3.08, 2.25], [4.67, 1.53, 3.28], [3.72, 5.16, 3.65], [0.94, 3.65, 4.67], [1.88, 1.22, 5.13], [4.65, 5.78, 6.1], [3.71, 3.34, 6.51], [0.93, 1.82, 7.52], [1.86, 5.47, 7.93], [4.64, 4.0, 8.97], [3.77, 1.54, 9.38], [0.82, 6.09, 10.34], [1.86, 3.59, 10.71], [3.62, 5.81, 12.3], [1.41, 4.09, 13.28], [4.69, 0.63, 14.4], [3.71, 2.97, 14.82], [0.9, 4.6, 15.77], [1.85, 0.98, 16.09], [4.63, 2.44, 17.19], [3.7, 4.9, 17.55], [0.92, 0.31, 18.58], [1.86, 2.73, 18.98], [4.63, 4.28, 19.96], [3.71, 0.61, 20.41], [0.93, 2.11, 21.43], [1.88, 4.59, 21.79], [4.67, 0.03, 22.83], [1.89, 9.19, 2.25], [4.68, 7.63, 3.29], [3.72, 11.26, 3.65], [0.94, 9.76, 4.68], [1.87, 7.32, 5.1], [4.65, 11.89, 6.1], [3.74, 9.46, 6.48], [0.96, 7.91, 7.44], [1.85, 11.59, 7.92], [4.68, 10.06, 8.94], [3.67, 7.61, 9.34], [0.9, 12.14, 10.32], [1.81, 9.78, 10.61], [4.57, 8.22, 11.72], [3.83, 11.94, 12.15], [0.88, 8.79, 12.89], [1.76, 11.3, 13.45], [4.67, 6.77, 14.42], [3.62, 9.09, 14.79], [0.91, 10.69, 15.79], [1.89, 7.0, 16.13], [4.62, 8.55, 17.17], [3.71, 10.98, 17.61], [0.92, 6.41, 18.59], [1.85, 8.85, 19.0], [4.64, 10.39, 19.97], [3.72, 6.71, 20.41], [0.93, 8.22, 21.44], [1.88, 10.7, 21.8], [4.67, 6.14, 22.83], [3.36, 3.35, 12.49]]}, "notes_on_the_results": {"doubts": ["For Cu in place of Si, with one Si vacancy, at the boundary: its route along [001] passes a form with an atom on another element's site, and such routes weren't sought systematically.", "For Cu in place of Si, with one Si vacancy, at the boundary: its route along [1-10] passes a form with an atom on another element's site, and such routes weren't sought systematically."]}, "run_times": ["search for forms and paths on the learned potential PET-MAD (143 atoms): 4,590 s on 16 vCPUs (Intel Xeon).", "r²SCAN relaxations of forms, paths and saddles in the DFT code, 8 runs (143 atoms): 10 to 59 s each on one H100.", "force constants on the learned potential PET-MAD, from which DFT's optimiser starts, 5 runs (143 atoms): 36 to 123 s each on 8 vCPUs (AMD EPYC, Intel Xeon).", "search for forms and paths on the learned potential PET-MAD, 12 runs (95 to 143 atoms): 2 to 626 s each on 8 vCPUs (AMD EPYC, Intel Xeon).", "r²SCAN single point, with a search for lower electronic states, in the DFT code, 7 runs (143 atoms): 39 to 52 s each on one H100.", "PBEsol stresses of the perfect crystal, for its lattice, in the DFT code (8 atoms): 54 s on 16 vCPUs (AMD EPYC).", "PBEsol single point, with a search for lower electronic states, in the DFT code, 3 runs (143 atoms): 22 to 28 s each on one H100.", "RPBE stresses of the perfect crystal, for its lattice, in the DFT code (8 atoms): 49 s on 16 vCPUs (AMD EPYC).", "RPBE single point, with a search for lower electronic states, in the DFT code, 3 runs (143 atoms): 21 to 23 s each on one H100.", "r²SCAN single point, with a search for lower electronic states, in the DFT code (144 atoms): 32 s on one H200.", "PBEsol single point, with a search for lower electronic states, in the DFT code (144 atoms): 21 s on one H200.", "RPBE single point, with a search for lower electronic states, in the DFT code (144 atoms): 19 s on one H200.", "r²SCAN relaxations of forms, paths and saddles in the DFT code, 20 runs (95 atoms): 135 to 821 s each on 8 vCPUs (AMD EPYC, AMD EPYC 9755, Intel Xeon, Intel Xeon 6975P-C).", "r²SCAN single point, with a search for lower electronic states, in the DFT code, 9 runs (95 to 96 atoms): 362 to 669 s each on 8 vCPUs (AMD EPYC, AMD EPYC 9755, Intel Xeon).", "PBEsol single point, with a search for lower electronic states, in the DFT code, 5 runs (95 to 96 atoms): 172 to 290 s each on 8 vCPUs (AMD EPYC, AMD EPYC 9755).", "RPBE single point, with a search for lower electronic states, in the DFT code, 5 runs (95 to 96 atoms): 156 to 321 s each on 8 vCPUs (AMD EPYC, AMD EPYC 9755, Intel Xeon)."]}